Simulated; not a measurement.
{"material": "C2/m As₂Te₃(001) on Pna2₁ CdP₂(100)", "family": "junctions of semiconductors and insulators", "design": {"substrate": "CdP2", "film": "As2Te3", "fit": 1}, "method": "One abrupt interface between two stoichiometric slabs in vacuum, at 0 K, with the film strained to the substrate. Indices are on the axes of each space group's standard setting. Each crystal was relaxed beforehand in r²SCAN+rVV10 in VASP. The learned potential PET-MAD ranked its faces and endings, and with D3 chose the arrangement, and but for magnetic metals and some other magnets set the film's thinning and inner displacements and each slab's far face, which DFT holds as they are. r²SCAN+rVV10 in our DFT code (PAW, 480 eV, dipole correction) relaxed up to 6 Å on each side of the interface, and the same atoms of each slab alone, for up to three pairs of endings. The values are those of the pair with the highest work of separation less the cost of its two cuts, which is the potential's less what the bare slabs gain in DFT. Band edges are those of the unstrained bulk crystals in HSE06, plus any spin–orbit shift from r²SCAN in VASP, lined up by the atoms' potentials in each slab's middle, and followed to the interface along any field there.", "check_against_measurements": {"summary": "The valence offsets were compared with published measurements on 103 pairs, whatever face was measured, and the conduction offsets on 40, many of them derived from measured gaps. They were 0.91 and 0.93 eV off (root mean square). Half of the valence offsets were within 0.38 eV, but 19 missed by over 1 eV, and the worst by 3.9 eV. Sorted afterwards, those with a face that is said to be made neutral by a partly filled plane, or with a warning of a field, did no better than predicting no change, and those with a gap of over 6 eV were about 1.2 eV off. The work and the dipole are unchecked. About a fifth of the library was added after this comparison: most of its magnets, ordered alloys and semimetals, every crystal of over 24 atoms, and those with Pr, Nd or a noble gas.", "properties": {"valence offset": {"bar": "missed, with a mean error in a change of 0.92 eV, against a bar of 0.35 and 1.76 for predicting no change", "least_change_taken_as_resolved": "0.95 eV"}, "conduction offset": {"bar": "missed, with a mean error in a change of 0.70 eV, against a bar of 0.35 and 1.42 for predicting no change", "least_change_taken_as_resolved": "0.95 eV"}}}, "known_limit": "Our DFT code often warns that a k-mesh, which is shifted off Γ, lacks the crystal's symmetry. For 107 bulk crystals with that warning, the HSE06 gaps were within 0.1 eV of VASP's. Its effect on the slabs is untested.", "warnings": ["Spin–orbit coupling may close or invert As₂Te₃'s gap, which these edges don't allow for, so they may be out by a few tenths of an eV.", "Nothing tests how far the two crystals would react in time, or whether this interface could be grown. Other faces, endings or oxygen contents can give very different values."], "caution": "Some of these results are doubtful; see the notes after them.", "substrate": {"formula": "CdP2", "space_group": "Pna2_1", "lattice_lengths_A": [9.919, 5.402, 5.17], "face": "(100)", "cells_in_the_ending": 1, "outer_planes_before_relaxing": "Cd, P at 0.3 Å, P₂ at 1.5 Å, P at 2.7 Å", "on_the_relaxed_bare_face": "each element's outermost atom lies at a depth of 0.0 Å for P and 0.3 Å for Cd", "hse06_gap_eV": 2.12, "r2scan_rvv10_gap_without_spin_orbit_coupling_eV": 1.6, "spin_orbit_coupling_included": true, "bare_ionisation_energy_eV": 5.07, "bare_electron_affinity_eV": 2.95}, "film": {"formula": "As2Te3", "space_group": "C2/m", "lattice_lengths_A": [14.653, 4.022, 10.022], "face": "(001)", "cells_in_the_ending": 1, "outer_planes_before_relaxing": "As, Te at 1.0 Å, Te at 1.5 Å, As at 3.0 Å", "on_the_relaxed_bare_face": "each element's outermost atom lies at a depth of 0.0 Å for As and 0.8 Å for Te", "note": "The lattice lengths are the unstrained crystal's, and the bare levels the strained film's.", "hse06_gap_eV": 0.67, "r2scan_rvv10_gap_without_spin_orbit_coupling_eV": 0.57, "spin_orbit_coupling_included": true, "bare_ionisation_energy_eV": 4.8, "bare_electron_affinity_eV": 4.14}, "fit": "3 cells of As₂Te₃(001) on 3 of CdP₂(100), with [110] along [01-1], in 83.8 Å² and 162 atoms; the film is strained by −1.5% and −3.8% in the plane and +2.8% along its normal", "values": {"valence_offset_eV": 0.25, "conduction_offset_eV": -1.2, "work_of_separation_J_per_m2": 0.45, "shortest_distance_across_A": 2.35, "interface_dipole_eV": -0.01, "alignment": "straddling (type I), with the lower conduction edge in As₂Te₃ and the higher valence edge in As₂Te₃"}, "standard_errors": {}, "definitions": {"valence_offset_eV": "The film's valence edge less the substrate's.", "conduction_offset_eV": "The film's conduction edge less the substrate's.", "work_of_separation_J_per_m2": "The energy to part the interface into two relaxed slabs, with the film still strained.", "shortest_distance_across_A": "The shortest distance between an atom of the substrate and one of the film.", "interface_dipole_eV": "How far joining raises the film's levels against the substrate's, from where a common vacuum level puts them."}, "search": ["the learned potential PET-MAD, with D3's dispersion, relaxed 32 placings, and has a work of separation of 0.51 J/m² for this one", "CdP₂ ends, before relaxing and in one cell of its face, in Cd, P at 0.3 Å, P₂ at 1.5 Å, P at 2.7 Å", "As₂Te₃ ends, before relaxing and in one cell of its face, in As, Te at 1.0 Å, Te at 1.5 Å, As at 3.0 Å"], "other_endings": [], "bonding": "shortest distance across 2.35 Å (As–P, the film's atom first); contacts within 1.17 times their covalent radii and 0.7 Å of both atoms' shortest: As–P 1.2 per nm² at 2.35 Å, As–Cd 1.2 per nm² at 2.78 Å, Te–Cd 2.4 per nm² at 2.86–2.99 Å", "structure": {"cell_A": [[5.17, 5.402, 0.0], [-10.34, 5.402, 0.0], [0.0, 0.0, 64.0]], "symbols": "Cd P P P P Cd Cd P P P P Cd Cd P P P P Cd Cd P P P P Cd Cd P P P P Cd Cd P P P P Cd Cd P P P P Cd Cd P P P P Cd Cd P P P P Cd Cd P P P P Cd Cd P P P P Cd Cd P P P P Cd As Te Te As Te Te As Te Te As As Te Te As Te Te As Te Te As As Te Te As Te Te As Te Te As As Te Te As Te Te As Te Te As As Te Te As Te Te As Te Te As As Te Te As Te Te As Te Te As As Te Te As Te Te As Te Te As As Te Te As Te Te As Te Te As As Te Te As Te Te As Te Te As", "substrate_atoms": 72, "positions_from_the_learned_potential_A": [[-2.38, 6.05, 7.69], [-0.65, 7.9, 7.4], [-6.93, 3.84, 8.69], [-4.46, 6.9, 8.84], [-3.38, 8.42, 9.95], [-5.16, 10.25, 10.29], [-2.58, 7.56, 12.18], [-0.79, 5.72, 12.52], [-6.98, 4.18, 13.64], [-4.4, 6.63, 13.77], [-8.55, 5.08, 14.89], [-5.17, 8.64, 15.23], [-2.58, 5.94, 17.14], [-0.79, 7.79, 17.48], [-6.98, 3.93, 18.6], [-4.4, 6.88, 18.73], [-3.38, 8.42, 19.85], [-5.17, 10.26, 20.19], [-2.62, 7.6, 22.13], [-0.87, 5.72, 22.38], [-7.04, 4.23, 23.54], [-4.4, 6.65, 23.77], [-8.43, 5.25, 24.9], [-5.07, 8.82, 25.17], [-7.55, 6.05, 7.69], [-5.82, 7.9, 7.4], [3.41, 3.84, 8.69], [0.71, 1.5, 8.84], [1.79, 3.02, 9.95], [0.01, 4.85, 10.29], [-7.75, 7.56, 12.18], [-5.96, 5.72, 12.52], [3.36, 4.18, 13.64], [0.77, 1.23, 13.77], [1.79, 5.08, 14.89], [0.0, 3.24, 15.23], [-7.75, 5.94, 17.14], [-5.96, 7.79, 17.48], [3.36, 3.93, 18.6], [0.77, 1.48, 18.73], [1.79, 3.02, 19.85], [0.0, 4.86, 20.19], [-7.7, 7.59, 22.09], [-5.93, 5.74, 22.45], [3.37, 4.18, 23.58], [0.82, 1.2, 23.62], [1.88, 5.21, 24.84], [0.15, 3.29, 24.91], [2.79, 6.05, 7.69], [-0.65, 2.5, 7.4], [-1.76, 3.84, 8.69], [0.71, 6.9, 8.84], [-3.38, 3.02, 9.95], [-5.16, 4.85, 10.29], [-2.58, 2.16, 12.18], [4.38, 5.72, 12.52], [-1.81, 4.18, 13.64], [0.77, 6.63, 13.77], [-3.38, 5.08, 14.89], [-5.17, 3.24, 15.23], [2.59, 5.94, 17.14], [-0.79, 2.38, 17.48], [-1.81, 3.93, 18.6], [0.77, 6.88, 18.73], [-3.38, 3.02, 19.85], [-5.17, 4.86, 20.19], [-2.56, 2.1, 22.05], [4.39, 5.7, 22.41], [-1.84, 4.15, 23.49], [0.79, 6.57, 23.58], [-3.49, 4.92, 24.72], [-5.38, 2.98, 25.06], [-3.01, 3.82, 56.6], [-2.43, 8.86, 55.73], [-4.23, 5.67, 55.11], [-5.51, 3.28, 53.72], [-1.51, 6.49, 52.58], [-6.75, 5.07, 51.93], [-2.77, 8.27, 50.79], [-4.03, 5.98, 49.3], [-0.62, 8.18, 48.8], [-1.79, 6.05, 47.76], [-6.85, 4.86, 46.45], [-2.84, 8.13, 45.43], [-4.61, 4.92, 44.91], [-0.71, 8.03, 43.43], [-1.89, 5.82, 42.31], [-7.13, 4.39, 41.65], [-3.15, 7.58, 40.52], [-4.41, 5.29, 39.04], [-1.01, 7.48, 38.54], [-2.17, 5.36, 37.5], [-7.23, 4.16, 36.19], [-3.22, 7.43, 35.16], [-4.99, 4.22, 34.64], [-1.09, 7.33, 33.17], [-2.36, 5.13, 32.12], [-2.32, 9.13, 31.37], [-3.48, 6.87, 30.34], [-4.42, 4.58, 28.41], [-1.41, 7.44, 27.43], [-2.34, 5.09, 26.78], [0.44, 2.02, 56.6], [1.02, 7.06, 55.73], [-0.79, 3.87, 55.11], [-2.06, 1.48, 53.72], [1.94, 4.69, 52.58], [-3.31, 3.27, 51.93], [0.68, 6.47, 50.79], [-0.58, 4.18, 49.3], [2.82, 6.38, 48.8], [1.66, 4.25, 47.76], [-3.4, 3.06, 46.45], [0.61, 6.33, 45.43], [-1.16, 3.12, 44.91], [2.74, 6.23, 43.43], [1.56, 4.02, 42.31], [-3.69, 2.59, 41.65], [0.3, 5.78, 40.52], [-0.96, 3.49, 39.04], [2.44, 5.68, 38.54], [1.28, 3.56, 37.5], [-3.78, 2.36, 36.19], [0.23, 5.63, 35.16], [-1.55, 2.42, 34.64], [2.35, 5.53, 33.17], [1.11, 3.36, 31.96], [1.07, 7.3, 31.39], [-0.13, 5.03, 30.29], [-1.42, 2.64, 29.09], [1.89, 5.0, 28.32], [0.65, 2.78, 27.57], [-6.46, 5.62, 56.6], [4.47, 5.26, 55.73], [-7.68, 7.47, 55.11], [-8.95, 5.08, 53.72], [-4.95, 8.29, 52.58], [0.14, 1.47, 51.93], [4.13, 4.67, 50.79], [-7.47, 7.78, 49.3], [-4.07, 9.98, 48.8], [-5.24, 7.86, 47.76], [0.04, 1.26, 46.45], [4.06, 4.53, 45.43], [-8.06, 6.72, 44.91], [-4.16, 9.83, 43.43], [-5.33, 7.62, 42.31], [-0.24, 0.79, 41.65], [3.75, 3.98, 40.52], [-7.85, 7.09, 39.04], [-4.45, 9.28, 38.54], [-5.62, 7.16, 37.5], [-0.34, 0.56, 36.19], [-6.67, 9.23, 35.16], [-8.44, 6.02, 34.64], [-4.54, 9.13, 33.17], [-5.64, 6.89, 31.9], [4.58, 5.45, 31.39], [-7.01, 8.77, 30.1], [-8.24, 6.26, 28.8], [-4.98, 8.55, 28.07], [-6.11, 6.32, 27.22]], "relaxed_positions_A": [[-2.38, 6.05, 7.69], [-0.65, 7.9, 7.4], [-6.93, 3.84, 8.69], [-4.46, 6.9, 8.84], [-3.38, 8.42, 9.95], [-5.16, 10.25, 10.29], [-2.58, 7.56, 12.18], [-0.79, 5.72, 12.52], [-6.98, 4.18, 13.64], [-4.4, 6.63, 13.77], [-8.55, 5.08, 14.89], [-5.17, 8.64, 15.23], [-2.58, 5.94, 17.14], [-0.79, 7.79, 17.48], [-6.98, 3.93, 18.6], [-4.4, 6.88, 18.73], [-3.38, 8.42, 19.85], [-5.17, 10.26, 20.19], [-2.64, 7.6, 22.14], [-0.89, 5.71, 22.39], [-7.08, 4.24, 23.58], [-4.43, 6.67, 23.79], [-8.44, 5.31, 24.94], [-5.06, 8.87, 25.14], [-7.55, 6.05, 7.69], [-5.82, 7.9, 7.4], [3.41, 3.84, 8.69], [0.71, 1.5, 8.84], [1.79, 3.02, 9.95], [0.01, 4.85, 10.29], [-7.75, 7.56, 12.18], [-5.96, 5.72, 12.52], [3.36, 4.18, 13.64], [0.77, 1.23, 13.77], [1.79, 5.08, 14.89], [0.0, 3.24, 15.23], [-7.75, 5.94, 17.14], [-5.96, 7.79, 17.48], [3.36, 3.93, 18.6], [0.77, 1.48, 18.73], [1.79, 3.02, 19.85], [0.0, 4.86, 20.19], [-7.72, 7.59, 22.11], [-5.94, 5.73, 22.47], [3.32, 4.19, 23.62], [0.78, 1.24, 23.64], [1.86, 5.27, 24.9], [0.14, 3.34, 24.94], [2.79, 6.05, 7.69], [-0.65, 2.5, 7.4], [-1.76, 3.84, 8.69], [0.71, 6.9, 8.84], [-3.38, 3.02, 9.95], [-5.16, 4.85, 10.29], [-2.58, 2.16, 12.18], [4.38, 5.72, 12.52], [-1.81, 4.18, 13.64], [0.77, 6.63, 13.77], [-3.38, 5.08, 14.89], [-5.17, 3.24, 15.23], [2.59, 5.94, 17.14], [-0.79, 2.38, 17.48], [-1.81, 3.93, 18.6], [0.77, 6.88, 18.73], [-3.38, 3.02, 19.85], [-5.17, 4.86, 20.19], [-2.59, 2.09, 22.06], [4.37, 5.69, 22.43], [-1.87, 4.15, 23.52], [0.74, 6.6, 23.6], [-3.52, 4.94, 24.76], [-5.41, 3.01, 25.1], [-3.02, 3.76, 56.57], [-2.44, 8.79, 55.7], [-4.25, 5.61, 55.09], [-5.52, 3.21, 53.7], [-1.52, 6.43, 52.56], [-6.77, 5.01, 51.9], [-2.78, 8.21, 50.76], [-4.04, 5.92, 49.28], [-0.64, 8.12, 48.78], [-1.8, 5.99, 47.74], [-6.86, 4.79, 46.43], [-2.85, 8.06, 45.4], [-4.62, 4.86, 44.89], [-0.72, 7.97, 43.41], [-1.9, 5.75, 42.28], [-7.15, 4.32, 41.63], [-3.16, 7.51, 40.5], [-4.42, 5.22, 39.01], [-1.02, 7.42, 38.51], [-2.18, 5.3, 37.47], [-7.24, 4.1, 36.16], [-3.23, 7.37, 35.13], [-5.0, 4.16, 34.62], [-1.1, 7.27, 33.14], [-2.35, 5.08, 32.07], [-2.33, 9.09, 31.41], [-3.47, 6.89, 30.29], [-4.42, 4.59, 28.43], [-1.3, 7.36, 27.54], [-2.35, 5.06, 26.8], [0.43, 1.96, 56.57], [1.01, 6.99, 55.7], [-0.8, 3.81, 55.09], [-2.07, 1.41, 53.7], [1.93, 4.63, 52.56], [-3.32, 3.21, 51.9], [0.67, 6.41, 50.76], [-0.59, 4.12, 49.28], [2.81, 6.32, 48.78], [1.65, 4.19, 47.74], [-3.41, 2.99, 46.43], [0.6, 6.26, 45.4], [-1.18, 3.05, 44.89], [2.72, 6.17, 43.41], [1.55, 3.95, 42.28], [-3.7, 2.52, 41.63], [0.29, 5.71, 40.5], [-0.97, 3.42, 39.01], [2.43, 5.62, 38.51], [1.26, 3.49, 37.47], [-3.8, 2.3, 36.16], [0.22, 5.57, 35.13], [-1.56, 2.36, 34.62], [2.34, 5.47, 33.14], [1.17, 3.28, 31.97], [1.06, 7.25, 31.41], [-0.11, 4.95, 30.31], [-1.44, 2.66, 29.1], [1.91, 5.0, 28.35], [0.68, 2.75, 27.6], [-6.47, 5.56, 56.57], [4.45, 5.19, 55.7], [-7.69, 7.41, 55.09], [-8.97, 5.01, 53.7], [-4.96, 8.23, 52.56], [0.13, 1.41, 51.9], [4.12, 4.61, 50.76], [-7.48, 7.72, 49.28], [-4.08, 9.92, 48.78], [-5.25, 7.79, 47.74], [0.03, 1.19, 46.43], [4.04, 4.46, 45.4], [-8.07, 6.66, 44.89], [-4.17, 9.77, 43.41], [-5.35, 7.55, 42.28], [-0.25, 0.72, 41.63], [3.74, 3.91, 40.5], [-7.87, 7.02, 39.01], [-4.46, 9.22, 38.51], [-5.63, 7.1, 37.47], [-0.35, 0.5, 36.16], [-6.68, 9.17, 35.13], [-8.45, 5.96, 34.62], [-4.55, 9.07, 33.14], [-5.64, 6.85, 31.86], [4.57, 5.47, 31.4], [-6.97, 8.8, 30.08], [-8.18, 6.29, 28.87], [-4.91, 8.59, 28.12], [-6.08, 6.38, 27.24]], "largest_force_eV_per_A": 0.017}, "notes_on_the_results": {"warnings": ["The crystals have begun to react or mix, and the values include that. These atoms have lost at least half of their shortest bonds to their own crystal, and are bonded to the other: 1 Te of As₂Te₃ (from As to Cd)."]}, "run_times": ["structure search with the learned potential PET-MAD and D3 (162 atoms): 290 s on 16 vCPUs (AMD EPYC).", "r²SCAN+rVV10 potentials and edges of a bulk crystal in our DFT code, 2 runs (10 to 12 atoms): 6 to 7 s each on 16 vCPUs (AMD EPYC).", "HSE06 band edges of a bulk crystal in our DFT code, 2 runs (10 to 12 atoms): 13 to 19 s each on 16 vCPUs (AMD EPYC).", "r²SCAN+rVV10 relaxation of a slab in our DFT code, 3 runs (72 to 162 atoms): 48 to 469 s each on 16 vCPUs (AMD EPYC).", "r²SCAN+rVV10 single point of a slab in our DFT code, 3 runs (72 to 162 atoms): 45 to 284 s each on 16 vCPUs (AMD EPYC)."]}